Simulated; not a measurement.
{"title": "A molecule breaks one of a surface atom's bonds (the etchant: NF₃; the proton's relay: none; the surface: amorphous Si₃N₄ with 4.3 F and 4.3 NH per nm²; the site: 2; the bond: to *N (a back bond); the atom's end groups: F₃; the atom's bonds to the solid: 1; the earlier steps: 2 × HF)", "sort": "a molecule breaks one of a surface atom's bonds", "series": [{"series": "A molecule breaks one of a surface atom's bonds (the proton's relay: none; the surface: amorphous Si₃N₄ with 4.3 F and 4.3 NH per nm²; the site: 2; the bond: to *N (a back bond); the atom's end groups: F₃; the atom's bonds to the solid: 1; the earlier steps: 2 × HF)", "what_changes": "the etchant", "here": "NF₃"}, {"series": "A molecule breaks one of a surface atom's bonds (the etchant: NF₃; the proton's relay: none; the atom's end groups: F₃; the atom's bonds to the solid: 1; the earlier steps: 2 × HF; the kind of bond: one to the solid)", "what_changes": "the surface and its site", "here": "amorphous Si₃N₄ with 4.3 F and 4.3 NH per nm²; site 2; (*N)SiF₃; bond to *N (a back bond)"}, {"series": "A molecule breaks one of a surface atom's bonds (the etchant: NF₃; the proton's relay: none; the surface: amorphous Si₃N₄ with 4.3 F and 4.3 NH per nm²; the site: 2; the atom's end groups at first: F; the kind of bond: one to the solid; the earlier steps' gas: HF)", "what_changes": "the number of earlier steps on that atom", "here": "2, (*N)SiF₃, bond to *N (a back bond)"}], "method": "The structures were to be converged with r²SCAN+rVV10 on a slab, in VASP 6.6.1, after any search for them with a learned potential.", "no_result": "The potential found no product of an earlier step that holds together. ", "run_times": ["search for the lowest product with the learned potential PET-MAD and D3(BJ), 2 runs (97 atoms): 354 to 442 s each on 16 vCPUs (AMD EPYC, Intel Xeon)."]}